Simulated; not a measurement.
{"property": "segregation of a dopant, solute or vacancy to a planar fault", "host": "SiC", "host_structure": "zinc-blende", "fault": "antiphase boundary on (1 1 0)", "guest": "Si on a site of C, neutral", "series": ["Guests on sites of C at the antiphase boundary on (1 1 0) in zinc-blende SiC"], "definition": "A segregation energy is that of the cell with the guest at a site, less that with it at the reference, 8.5 Å from the fault's middle. A negative one means that the fault binds the guest. The two elements change places across the boundary, so that as built like atoms bond, as many of each. As the clean fault relaxed, its two sides moved 0.4 Å sideways from the ideal structure's. The record is for this charge alone, which needn't be the stable one.", "method": "r²SCAN, with plane waves and PAW, in a fixed periodic cell of 352 sites, in which the faults lie 17 Å apart and the guest 10.7 Å from its images. The learned potential PET-MAD, which knows no charge, relaxed 24 starts, with the guest or its neighbours pushed off each site. r²SCAN relaxed every atom, from each ideal site, shaken and without symmetry. The plane waves faded out smoothly about a cutoff of 390 eV, with Gaussian smearing of 0.01 eV, and energies are taken to zero width. The k-mesh was 2×2×1, shifted off Γ. The DFT code's search for lower electronic states ran on each final structure, and included magnetic ones. HSE06 and PBEsol repeated the main sites as single points on r²SCAN's structures, at 390 and 390 eV. The structures were scaled by 1.000 for PBEsol, which brings the pure host to that functional's own volume. There is no spin–orbit coupling, and no vibration or temperature. Neighbours are listed out to 2.30 Å, or to 1.22 times the nearest one's distance if that is more.", "known_errors": "No segregation energy has been checked against a measurement. Wider or longer cells moved ten guests' energies by 0.003 eV (3%) on average, and at most by 0.019. A search with about three times the starts, and harder shakes, changed one of 32 cases drawn at random by over 0.01 eV: an interstitial H, by 0.08. None of those guests had a lone pair.", "doubts": ["Some of these results are doubtful; see the notes after them."], "segregation_energy_on_the_site_nearest_the_fault's_middle_eV": {"r2SCAN": -2.626, "HSE06": -2.564, "PBEsol": -2.387}, "agreement": "The methods agree on the sign. They span 0.239, or 9% of their mean size.", "sites": [{"height_ang": -0.74, "segregation_energy_eV": {"r2SCAN": -2.626, "HSE06": -2.564, "PBEsol": -2.387}, "r2SCAN": {"without_the_guest": {"neighbours_ang": "1 C at 1.638, 2 Si at 1.894, 1 Si at 1.925"}, "neighbours_ang": "1 C at 1.824, 2 Si at 2.183, 1 Si at 2.232", "move_off_the_site_ang": 0.14, "gap_on_a_mesh_that_misses_the_band_edges_eV": 1.34}}, {"height_ang": -2.4, "segregation_energy_eV": {"r2SCAN": 0.068, "HSE06": 0.079, "PBEsol": 0.045}, "r2SCAN": {"without_the_guest": {"neighbours_ang": "2 Si at 1.868, 2 Si at 1.884"}, "neighbours_ang": "1 Si at 2.135, 3 Si at 2.145", "move_off_the_site_ang": 0.03, "gap_on_a_mesh_that_misses_the_band_edges_eV": 1.24}}, {"height_ang": -3.88, "segregation_energy_eV": {"r2SCAN": -0.29}, "r2SCAN": {"without_the_guest": {"neighbours_ang": "2 Si at 1.886, 2 Si at 1.899"}, "neighbours_ang": "2 Si at 2.148, 2 Si at 2.165", "move_off_the_site_ang": 0.02, "gap_on_a_mesh_that_misses_the_band_edges_eV": 1.33}}, {"height_ang": -5.44, "segregation_energy_eV": {"r2SCAN": 0.05}, "r2SCAN": {"without_the_guest": {"neighbours_ang": "2 Si at 1.881, 2 Si at 1.886"}, "neighbours_ang": "4 Si at 2.145", "move_off_the_site_ang": 0.01, "gap_on_a_mesh_that_misses_the_band_edges_eV": 1.32}}, {"height_ang": -6.97, "segregation_energy_eV": {"r2SCAN": -0.132}, "r2SCAN": {"without_the_guest": {"neighbours_ang": "4 Si at 1.889"}, "neighbours_ang": "2 Si at 2.147, 2 Si at 2.155", "move_off_the_site_ang": 0.01, "gap_on_a_mesh_that_misses_the_band_edges_eV": 1.35}}, {"height_ang": 8.52, "role": "the reference", "stands_at_eV": 0.0, "r2SCAN": {"without_the_guest": {"neighbours_ang": "4 Si at 1.885"}, "neighbours_ang": "4 Si at 2.147", "move_off_the_site_ang": 0.0, "gap_on_a_mesh_that_misses_the_band_edges_eV": 1.33}}], "relaxation_volume_at_the_reference_from_the_cell's_pressure_r2SCAN_ang3": 15.9, "clean_fault_r2SCAN": {"energy_mJ_per_m2": 2265, "expansion_along_the_normal_ang": 0.091, "volume_for_each_site_ang3": 10.39}, "perfect_crystal_r2SCAN": {"space_group": "F-43m (216)", "unstrained_cell_to_which_the_indices_refer": {"a_ang": 4.356, "b_ang": 4.356, "c_ang": 4.356, "alpha": 90.0, "beta": 90.0, "gamma": 90.0}, "bulk_modulus_at_fixed_shape_and_sites_GPa": 227, "unstrained_gap_eV": 1.72}, "structures_r2SCAN": {"about": "The atoms are those nearest the guest, in Å from it, with z along the fault's normal.", "cell_ang": [[6.161, -8.713, 0.0], [6.161, 8.713, 0.0], [0.0, 0.0, 34.066]], "at_a_height_of_-0.74_ang": ["Si 0.000 0.000 0.000", "C 0.000 0.796 1.641", "Si 1.773 -1.240 -0.289", "Si -1.773 -1.240 -0.289", "Si 0.000 1.204 -1.880", "Si 1.554 1.800 1.536", "Si -1.554 1.800 1.536", "Si 0.000 -0.413 3.039", "C 3.161 0.020 -0.149", "C -3.160 0.020 -0.149", "C 1.569 2.224 -1.843", "C -1.569 2.224 -1.843", "C 1.568 -2.222 -1.848", "C -1.568 -2.222 -1.848", "C 0.000 0.004 -3.336", "Si 1.580 -2.610 1.499", "Si -1.580 -2.610 1.499", "C 3.084 0.683 1.350", "C -3.084 0.683 1.350"], "at_the_reference": ["Si 0.000 0.000 0.000", "Si -1.749 1.243 0.000", "Si 1.749 1.243 0.000", "Si 0.000 -1.233 -1.758", "Si 0.000 -1.233 1.758", "C 3.151 0.000 0.000", "C -3.151 0.000 0.000", "C -1.578 -2.230 -1.594", "C -1.578 -2.230 1.594", "C -1.577 2.234 1.590", "C 1.578 -2.230 -1.594", "C 1.578 -2.230 1.594", "C 1.577 2.234 1.590", "C -1.577 2.234 -1.590", "C 1.577 2.234 -1.591", "C 0.000 0.001 -3.165", "C 0.000 0.001 3.165"]}, "notes_on_the_results": {"doubts": ["The two farthest sites differ by 0.132 eV, or 5% of the largest energy near the fault, so the reference is that uncertain."]}, "run_times": ["r²SCAN relaxation of the perfect crystal, in the DFT code (2 atoms): 8 s on 8 vCPUs (AMD EPYC).", "a search of a boundary's structures on the learned potential PET-MAD (44 atoms): 53 s on 16 vCPUs (Intel Xeon).", "r²SCAN relaxation of a fault, with single points of it and of the perfect crystal, in the DFT code (44 atoms): 201 s on 16 vCPUs (AMD EPYC).", "a search of a guest's sites and forms on the learned potential PET-MAD (352 atoms): 176 s on 16 vCPUs (Intel Xeon).", "r²SCAN runs of the wide cell without a guest, in the DFT code, 2 runs (352 atoms): 33 to 88 s each on 16 vCPUs (AMD EPYC, AMD EPYC 9755).", "r²SCAN relaxation and single point of a guest at one site, in the DFT code, 6 runs (352 atoms): 250 to 379 s each on 16 vCPUs (AMD EPYC, Intel Xeon).", "HSE06 single points on r²SCAN's structures, in the DFT code (352 atoms): 2,542 s on 32 vCPUs (Intel Xeon).", "PBEsol search for the perfect crystal's volume, in the DFT code (2 atoms): 3 s on 8 vCPUs (AMD EPYC).", "PBEsol single points on r²SCAN's structures, in the DFT code, 3 runs (352 atoms): 204 to 415 s each on 16 vCPUs (AMD EPYC 9755, Intel Xeon, Intel Xeon Platinum 8488C)."]}